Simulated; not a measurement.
{"subject": "Segregation of N to the Σ5 (210)[001] symmetric tilt boundary of Mo (bcc)", "series": ["Guests at the Σ5 (210)[001] symmetric tilt boundary of Mo (bcc), in which the guest changes", "N at the grain boundaries of Mo (bcc), in which the boundary changes", "N at the Σ5 (210)[001] symmetric tilt boundary of bcc metals, in which the host changes"], "method": "Plane-wave PAW r²SCAN, at a cutoff of 510 eV, with no spin–orbit coupling, zero-point energy or entropy. The periodic cell has 146 sites and one guest for every 0.89 nm² of the boundary, 7.0 Å from its images. Its size is fixed, and its second boundary, whose atoms are held, is 13.1 Å away. The learned potential PET-MAD proposed forms at the boundary from 94 starts. r²SCAN relaxed 6 of those forms, mostly the likeliest to be lowest. The perfect crystal, in a cell of 128 sites, was searched likewise. The starts had the guest both on sites and in holes, and an atom that it replaces goes to the perfect crystal. A guest beside a vacancy wasn't tried, and a large one may lie lower there. Relaxations ran to 0.015 eV/Å, looser than the program's default, on 4 k-points with a Gaussian smearing of 0.25 eV. Each energy is a single point on 24 k-points, at a smearing of 0.15 eV, with a search for lower electronic states, extrapolated to no smearing. In those the program solves a few k-points and interpolates to the rest, which isn't its default, and the search's trials take a coarser mesh. The other cells' meshes are about as dense. The other methods are such single points on r²SCAN's lowest structures, scaled to their own volume of Mo: PBEsol (480 eV, lengths × 0.9932) and RPBE (480 eV, lengths × 1.008). Neighbours are an element's atoms up to 1.25 times as far as its nearest. A segregation energy is a form's energy less that of the guest's lowest form in the perfect crystal, so a negative one means that the boundary binds it. Whether the guest would dissolve or precipitate isn't tested.", "known_errors": "In our tests on 14 cases in metals, twice the area moved the lowest segregation energy by 0.04 eV on average (6% of the mean size, and at most 0.20 eV), and the change in the work of separation by 0.05 eV on average (5% of the mean size, and at most 0.39 eV). Harder searches on other potentials found a form over 0.05 eV lower, in the bulk or at the boundary, in none of 40 random cases, and on the faces in 1 of 40.", "lab_check": "This sort missed its lab check, of segregation energies in metals. Differences between guests' enthalpies in one metal were off by 0.43 eV, or 139% of their measured size. The median of three of our higher-energy boundaries stood for a polycrystal. Ours is the lowest site's energy at 0 K, while a measurement is made hot, and averages over many sites.", "clean_boundary": {"method": "r²SCAN", "crystal": "bcc", "sigma": 5, "disorientation_deg": 36.87, "energy_J_m2": 2.16, "excess_volume_A": 0.24, "work_of_separation_J_m2": 4.6, "roomiest_hole_radius_A": 2.07, "roomiest_hole_radius_in_the_bulk_A": 1.76, "repeat_in_coincidence_cells": 4, "found_by": "A search of 8,089 trials on interatomic potentials, ranked by the learned PET-MAD, varied the grains' slide, the boundary's number of atoms and its repeat, at the crystal's composition. r²SCAN relaxed the lowest candidates, and this is the lowest of those that ended soundly, or the simplest that ties with it. Another form lies within 3% of its energy."}, "in_the_perfect_crystal": [{"form": "interstitial", "r²SCAN": {"nearest_site_of_the_clean_cell_A": 1.58, "guest_to_neighbours_A": {"Mo": [1.93, 1.93, 2.19, 2.19, 2.19, 2.19]}, "guest_Voronoi_volume_A3": 9.2, "largest_move_of_the_host_A": 0.35, "guest_Bader_charge_e": -1.54}}, {"form": "in place of Mo", "r²SCAN": {"site_without_the_guest": {"neighbours": "14 Mo at a mean 2.91 Å", "Voronoi_volume_A3": 15.6}, "guest_off_that_site_A": 1.37, "guest_to_neighbours_A": {"Mo": [2.03, 2.12, 2.12, 2.12, 2.12]}, "guest_Voronoi_volume_A3": 12.8, "largest_move_of_the_host_A": 0.25, "guest_Bader_charge_e": -1.41, "above_the_lowest_eV": 1.05}}], "at_the_boundary": [{"form": "interstitial, 0.6 Å from the plane", "such_places_per_nm2": 2.25, "r²SCAN": {"nearest_site_of_the_clean_cell_A": 1.93, "guest_to_neighbours_A": {"Mo": [2.1, 2.1, 2.1, 2.1, 2.13, 2.18]}, "guest_Voronoi_volume_A3": 9.8, "largest_move_of_the_host_A": 0.25, "guest_Bader_charge_e": -1.55, "segregation_energy_eV": -2.26}}, {"form": "interstitial, 0.6 Å from the plane", "such_places_per_nm2": 2.25, "r²SCAN": {"nearest_site_of_the_clean_cell_A": 1.73, "guest_to_neighbours_A": {"Mo": [2.1, 2.1, 2.1, 2.1, 2.13, 2.18]}, "guest_Voronoi_volume_A3": 9.8, "largest_move_of_the_host_A": 0.6, "guest_Bader_charge_e": -1.55, "segregation_energy_eV": -2.23}}, {"form": "interstitial, 0.5 Å from the plane", "such_places_per_nm2": 2.25, "r²SCAN": {"nearest_site_of_the_clean_cell_A": 1.72, "guest_to_neighbours_A": {"Mo": [2.02, 2.03, 2.16, 2.18, 2.2, 2.31]}, "guest_Voronoi_volume_A3": 10.2, "largest_move_of_the_host_A": 0.37, "guest_Bader_charge_e": -1.52, "segregation_energy_eV": -2.03}}, {"form": "interstitial, 1.0 Å from the plane", "such_places_per_nm2": 2.25, "r²SCAN": {"nearest_site_of_the_clean_cell_A": 1.69, "guest_to_neighbours_A": {"Mo": [2.01, 2.03, 2.04, 2.06, 2.07]}, "guest_Voronoi_volume_A3": 10.6, "largest_move_of_the_host_A": 0.34, "guest_Bader_charge_e": -1.47, "segregation_energy_eV": -2.02}}, {"form": "interstitial, 0.5 Å from the plane", "such_places_per_nm2": 2.25, "r²SCAN": {"nearest_site_of_the_clean_cell_A": 1.68, "guest_to_neighbours_A": {"Mo": [2.02, 2.02, 2.16, 2.18, 2.21, 2.35]}, "guest_Voronoi_volume_A3": 10.3, "largest_move_of_the_host_A": 0.36, "guest_Bader_charge_e": -1.52, "segregation_energy_eV": -2.02}}, {"form": "off its site, 0.5 Å from the plane, with one Mo site left empty 1.6 Å away", "such_places_per_nm2": 2.25, "r²SCAN": {"site_without_the_guest": {"neighbours": "9 Mo at a mean 2.73 Å", "Voronoi_volume_A3": 15.8}, "guest_off_that_site_A": 1.57, "guest_to_neighbours_A": {"Mo": [2.09, 2.11, 2.12, 2.13, 2.17, 2.22]}, "guest_Voronoi_volume_A3": 10.0, "largest_move_of_the_host_A": 1.0, "guest_Bader_charge_e": -1.55, "segregation_energy_eV": -1.92}}], "lowest_form": {"segregation_energy_eV": {"r²SCAN": -2.26, "PBEsol": -2.21, "RPBE": -2.06}, "agreement": "The methods agree on the sign. In r²SCAN, PBEsol and RPBE the boundary binds the guest. They span 0.20 eV, or 9% of the largest."}, "cohesion": {"method": "The cell is parted at the weakest cut that was found for the clean boundary (others may be as weak) by 13 Å of vacuum, with a dipole correction, and relaxed. The change in the work of separation is the guest's energy on the faces less that in its lowest form at the boundary (Rice and Wang's measure), so a positive one strengthens it and a negative one embrittles it. This is ideal brittle parting, with no plasticity, and it matters only as far as the guest gathers there. r²SCAN relaxed 4 of the potential's forms on the faces.", "lab_check": "This sort passed its lab check, of the sign of a guest's effect on cohesion in metals. Most of those measurements are loose, and the size of the change is unchecked.", "with_the_guest_in_its_lowest_form_on_or_just_under_either_face": {"form": "added, 0.3 Å beyond the outermost plane of a face", "r²SCAN": {"guest_to_neighbours_A": {"Mo": [1.94, 1.94, 2.1]}, "largest_move_of_the_host_A": 0.12, "guest_Bader_charge_e": -1.32, "change_in_work_function_eV": 0.1, "segregation_energy_eV": -3.16}, "change_in_work_of_separation_eV_per_guest": {"r²SCAN": -0.89, "PBEsol": -0.72, "RPBE": -1.02}, "at_this_coverage": {"r²SCAN": {"J_m2": -0.16, "percent_of_the_clean_work": -3.5}}, "agreement": "The methods agree on the sign. In r²SCAN, PBEsol and RPBE it lowers the work of separation of the boundary. They span 0.30 eV, or 29% of the largest."}, "with_the_guest_left_where_that_cut_finds_it": {"form": "added, 0.1 Å beneath the outermost plane of a face", "r²SCAN": {"guest_to_neighbours_A": {"Mo": [2.14, 2.15, 2.16, 2.17, 2.18]}, "largest_move_of_the_host_A": 0.32, "guest_Bader_charge_e": -1.43, "change_in_work_function_eV": 0.04, "segregation_energy_eV": -2.67}, "change_in_work_of_separation_eV_per_guest": {"r²SCAN": -0.41, "PBEsol": -0.39, "RPBE": -0.45}, "at_this_coverage": {"r²SCAN": {"J_m2": -0.07, "percent_of_the_clean_work": -1.6}}, "agreement": "The methods agree on the sign. In r²SCAN, PBEsol and RPBE it lowers the work of this parting, which isn't the easiest. They span 0.06 eV, or 13% of the largest."}}, "structure": {"about": "The lowest form at the boundary, relaxed in r²SCAN, in Å, from the guest outwards. The boundary is normal to z.", "cell": [[12.603, 0.0, 0.0], [0.0, 7.045, 0.0], [0.0, 0.0, 26.192]], "atoms": "N 0.00 0.00 0.00; Mo -1.35 -1.55 0.43; Mo 1.38 -1.53 0.42; Mo -1.62 1.03 -0.85; Mo 1.61 1.04 -0.86; Mo -0.01 0.84 1.96; Mo 0.00 -1.10 -1.89; Mo 0.00 3.23 -0.41; Mo 0.00 1.70 -3.12; Mo 1.63 -1.18 2.97; Mo -1.66 -1.18 2.98; Mo -3.10 -1.09 -1.79; Mo 3.11 -1.09 -1.80; Mo 3.12 0.93 2.10; Mo 1.60 3.12 1.66; Mo -1.62 3.11 1.67; Mo -3.15 0.92 2.11; Mo -3.81 -1.43 0.69; Mo 3.83 -1.42 0.68; Mo -1.58 -0.39 -3.83; Mo 1.58 -0.39 -3.84; Mo -1.57 -3.23 -2.45; Mo 1.57 -3.23 -2.46; Mo -3.13 3.18 -0.41; Mo 3.13 3.18 -0.41; Mo -3.16 1.70 -3.09; Mo 3.17 1.70 -3.10; Mo 1.56 1.63 4.31; Mo -1.59 1.63 4.32; Mo 4.75 0.93 -0.80; Mo -4.76 0.92 -0.79; Mo -0.02 -3.28 3.66; Mo -0.02 -0.43 5.01; Mo 0.01 -2.53 -4.57; Mo 4.73 -1.13 3.11; Mo -4.75 -1.13 3.12; Mo 3.16 -3.28 3.70; Mo -3.19 -3.28 3.70; Mo 4.74 3.12 1.68; Mo -4.76 3.11 1.69; Mo -1.57 2.40 -5.23; Mo 0.01 0.30 -5.96; Mo 1.58 2.41 -5.24; Mo 3.13 -0.43 5.07; Mo -3.16 -0.44 5.09; Mo -3.14 -2.53 -4.52; Mo -4.73 -0.39 -3.78; Mo 4.74 -0.39 -3.79; Mo 3.16 -2.53 -4.54; Mo -4.72 -3.22 -2.40; Mo 4.71 -3.23 -2.41; Mo 1.56 -2.58 5.76; Mo -1.59 -2.58 5.77; Mo -6.29 -1.50 0.95; Mo -6.30 -1.12 -1.63; Mo 4.71 1.65 4.37; Mo -4.74 1.65 4.38; Mo -3.15 0.30 -5.92; Mo 6.29 0.97 2.14; Mo 3.16 0.30 -5.94; Mo -0.02 2.37 6.44; Mo 6.30 3.18 -0.38; Mo -1.57 -1.81 -6.65; Mo 1.59 -1.81 -6.66; Mo -6.30 1.67 -3.03; Mo 1.55 0.26 7.15; Mo -1.60 0.26 7.16; Mo -4.73 2.41 -5.19; Mo 4.73 2.41 -5.20; Mo 3.13 2.37 6.47; Mo -3.17 2.37 6.48; Mo 4.71 -2.57 5.82; Mo -4.74 -2.58 5.83; Mo 0.01 3.12 -7.36; Mo 6.29 -3.27 3.73; Mo -0.02 -1.84 7.86; Mo 6.29 -0.43 5.11; Mo -6.30 -2.53 -4.48; Mo -1.56 0.98 -8.05; Mo 1.58 0.98 -8.06; Mo -4.72 -1.81 -6.61; Mo 4.73 -1.81 -6.62; Mo -3.14 3.12 -7.30; Mo 3.16 3.13 -7.33; Mo 4.71 0.26 7.21; Mo -6.30 0.29 -5.88; Mo -4.74 0.26 7.23; Mo 3.13 -1.84 7.89; Mo -3.17 -1.85 7.90; Mo 0.02 -1.09 -8.81; Mo 1.55 3.10 8.54; Mo -1.60 3.09 8.55; Mo -0.02 0.96 9.26; Mo -4.72 0.98 -8.00; Mo 6.29 2.36 6.51; Mo -3.14 -1.10 -8.75; Mo 4.73 0.99 -8.02; Mo 3.16 -1.09 -8.77; Mo 3.13 0.96 9.29; Mo -3.18 0.96 9.30; Mo -1.58 -3.23 -9.42; Mo 1.60 -3.23 -9.44; Mo -6.30 3.13 -7.27; Mo 1.55 -1.12 9.99; Mo -1.60 -1.12 10.00; Mo 4.70 3.10 8.60; Mo 6.29 -1.85 7.93; Mo -4.75 3.09 8.62; Mo 0.00 1.70 -10.19; Mo -3.16 1.68 -10.01; Mo 3.21 1.69 -10.10; Mo -6.29 -1.10 -8.72; Mo -4.73 -3.23 -9.38; Mo 4.76 -3.22 -9.39; Mo -0.01 -3.25 10.64; Mo -1.53 -0.37 -11.03; Mo 4.71 -1.12 10.04; Mo 1.56 -0.33 -11.06; Mo -4.75 -1.11 10.07; Mo 6.28 0.96 9.33; Mo 1.55 1.65 11.25; Mo -1.58 1.67 11.28; Mo 3.11 -3.24 10.66; Mo -3.15 -3.25 10.69; Mo -0.01 -2.62 -11.45; Mo -6.29 1.67 -9.98; Mo -4.69 -0.42 -10.96; Mo 4.71 -0.39 -10.99; Mo -3.18 -2.59 -11.42; Mo 3.19 -2.59 -11.43; Mo -0.04 -0.42 12.22; Mo 4.65 1.68 11.36; Mo -4.74 1.69 11.46; Mo 3.16 -0.39 12.25; Mo -3.21 -0.37 12.29; Mo 6.27 -3.25 10.71; Mo -2.37 1.95 -12.46; Mo 0.12 2.04 -12.75; Mo 1.55 -2.54 12.68; Mo 2.68 2.04 -12.59; Mo -1.56 -2.59 12.69; Mo -4.86 2.04 -12.17; Mo -6.28 -2.54 -11.42; Mo 5.18 2.04 -12.33; Mo 4.68 -2.59 12.69; Mo -4.73 -2.62 12.72; Mo -6.30 -0.33 12.32"}, "run_times": ["relaxations with the learned potential PET-MAD, which propose the guest's sites, 4 runs (128 to 146 atoms): 62 to 352 s each on 16 vCPUs (AMD EPYC).", "r²SCAN relaxation, 13 runs (128 to 147 atoms): 151 to 1,324 s each on 8 vCPUs (AMD EPYC, Intel Xeon).", "r²SCAN single point, with a search for lower electronic states, in the DFT code, 12 runs (128 to 147 atoms): 35 to 92 s each on one H200.", "PBEsol stresses of the perfect crystal, for its lattice, in the DFT code (1 atoms): 5 s on 16 vCPUs (AMD EPYC).", "PBEsol single point, with a search for lower electronic states, in the DFT code, 2 runs (128 to 129 atoms): 269 to 284 s each on 16 vCPUs (AMD EPYC).", "RPBE stresses of the perfect crystal, for its lattice, in the DFT code (1 atoms): 4 s on 16 vCPUs (AMD EPYC).", "RPBE single point, with a search for lower electronic states, in the DFT code, 2 runs (128 to 129 atoms): 164 to 181 s each on 16 vCPUs (AMD EPYC).", "PBEsol single point, with a search for lower electronic states, in the DFT code, 4 runs (146 to 147 atoms): 27 to 42 s each on one H200.", "RPBE single point, with a search for lower electronic states, in the DFT code, 4 runs (146 to 147 atoms): 24 to 41 s each on one H200.", "r²SCAN relaxation (146 atoms): 383 s on 16 vCPUs (AMD EPYC).", "r²SCAN relaxation, 3 runs (147 atoms): 17 to 18 s each on one H200.", "r²SCAN relaxation, 2 runs (146 to 147 atoms): 17 to 28 s each on one H100.", "r²SCAN single point, with a search for lower electronic states, in the DFT code (147 atoms): 84 s on one H100.", "PBEsol single point, with a search for lower electronic states, in the DFT code (147 atoms): 47 s on one H100.", "RPBE single point, with a search for lower electronic states, in the DFT code (147 atoms): 58 s on one H100."]}